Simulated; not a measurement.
{"material": "amorphous Si₃₉La₃₀Ta₂₂Ti₉ oxide", "family": "silicate, aluminate and oxynitride glasses", "design": {"Al": 0, "Mg": 0, "Sr": 0, "La": 30, "Y": 0, "Sc": 0, "Ta": 22, "Ti": 9, "nitrogen": 0}, "nominal_atomic_percent": {"Si": 13.18, "La": 10.13, "Ta": 7.43, "Ti": 3.04, "O": 66.22}, "method": "One small cell of this glass, which a learned potential quenched from the melt. r²SCAN in the DFT code relaxed the atoms without spin, in a cell whose volume the potential had set, and HSE06 was run on the result. A gap lies between a cell's highest filled and lowest empty levels at Γ, so tail and defect states count. The formation energy is from the elements' crystals and O₂ and N₂ molecules, with no correction. The quench is many orders of magnitude faster than any real melt's, and the glass has no hydrogen or pores, so a deposited film may be denser or lighter. This composition may crystallise or unmix when it is really melted.", "check_against_measurements": "None of these values has been checked against measurements.", "atoms_in_the_cell": {"La": 8, "O": 53, "Si": 10, "Ta": 6, "Ti": 3}, "shows_crystalline_order": false, "formation_energy_ev_per_atom": -3.224, "r2scan_gap_ev": 3.857, "hse06_gap_ev": 5.142, "relaxation": {"converged": true, "steps": 9, "energy_change_ev": -0.205, "largest_force_left_ev_per_angstrom": 0.041}, "structure_from_the_learned_potential": {"cubic_cell_side_angstrom": 10.494, "positions_angstrom": {"La": [[5.684, 1.751, 6.963], [1.658, 0.149, 1.711], [2.499, 6.068, 3.092], [8.004, 3.194, 10.275], [5.397, 7.959, 1.394], [7.529, 9.689, 9.496], [9.403, 6.608, 1.099], [5.295, 5.968, 5.507]], "O": [[6.228, 4.592, 9.582], [7.056, 3.282, 6.102], [1.073, 2.622, 4.269], [4.151, 4.896, 7.772], [8.938, 5.082, 5.591], [8.767, 9.446, 6.304], [3.796, 1.562, 3.118], [3.972, 10.282, 8.036], [2.516, 10.178, 4.216], [3.863, 2.375, 8.441], [2.769, 3.908, 2.043], [1.319, 5.299, 5.076], [8.932, 7.227, 9.276], [3.835, 1.948, 0.714], [5.475, 3.433, 2.137], [7.428, 5.164, 1.449], [8.767, 7.657, 4.379], [8.215, 0.83, 0.933], [6.43, 8.253, 5.422], [1.933, 3.64, 7.117], [10.023, 1.225, 5.861], [0.495, 10.092, 7.676], [3.719, 7.722, 4.465], [3.391, 1.995, 5.653], [1.982, 7.889, 9.255], [9.073, 4.409, 8.565], [8.892, 2.853, 4.126], [1.458, 6.094, 0.759], [2.9, 8.141, 1.346], [4.889, 0.027, 5.231], [7.684, 8.64, 1.454], [6.268, 7.533, 9.797], [6.35, 9.906, 7.496], [7.76, 10.017, 3.897], [3.962, 6.425, 10.226], [10.268, 9.186, 1.515], [3.693, 4.514, 4.654], [9.974, 4.317, 0.614], [6.944, 4.667, 3.985], [10.197, 6.876, 6.822], [1.104, 7.954, 4.545], [5.18, 6.009, 2.761], [1.005, 2.113, 0.89], [8.716, 0.793, 8.207], [5.178, 9.948, 0.213], [6.132, 1.469, 9.309], [10.439, 5.979, 3.064], [4.744, 7.422, 7.393], [2.232, 4.089, 9.615], [2.702, 8.924, 6.498], [10.15, 0.708, 3.216], [6.932, 6.1, 7.413], [2.402, 0.078, 9.883]], "Si": [[8.006, 3.899, 4.982], [10.161, 1.851, 4.378], [3.969, 2.819, 2.065], [7.899, 8.859, 5.044], [2.486, 8.665, 4.922], [9.582, 0.186, 7.015], [2.531, 7.117, 0.105], [3.653, 0.847, 4.579], [6.268, 4.829, 2.492], [3.044, 3.777, 8.276]], "Ta": [[4.375, 0.867, 9.768], [2.154, 9.511, 8.304], [8.748, 10.099, 2.204], [5.432, 6.09, 8.889], [8.804, 6.045, 7.836], [10.266, 6.465, 4.892]], "Ti": [[5.073, 9.069, 6.633], [1.241, 3.855, 0.635], [2.236, 3.629, 5.332]]}}, "structure_relaxed_by_dft": {"cubic_cell_side_angstrom": 10.494, "positions_angstrom": {"La": [[5.641, 1.776, 6.896], [1.638, 0.087, 1.708], [2.447, 6.017, 3.092], [8.059, 3.201, 10.245], [5.368, 7.982, 1.435], [7.472, 9.705, 9.509], [9.415, 6.604, 1.119], [5.283, 5.95, 5.505]], "O": [[6.237, 4.598, 9.566], [6.981, 3.364, 6.094], [1.037, 2.644, 4.275], [4.143, 4.946, 7.81], [8.933, 5.098, 5.609], [8.758, 9.441, 6.312], [3.791, 1.552, 3.126], [3.994, 10.264, 8.052], [2.523, 10.14, 4.174], [3.879, 2.408, 8.451], [2.747, 3.864, 2.041], [1.294, 5.285, 5.109], [8.94, 7.172, 9.295], [3.887, 1.963, 0.705], [5.463, 3.433, 2.189], [7.434, 5.107, 1.436], [8.784, 7.674, 4.36], [8.197, 0.8, 0.916], [6.45, 8.247, 5.388], [1.928, 3.644, 7.154], [10.0, 1.208, 5.853], [0.497, 10.072, 7.665], [3.708, 7.688, 4.454], [3.323, 1.946, 5.669], [1.989, 7.919, 9.257], [9.085, 4.378, 8.514], [8.848, 2.833, 4.165], [1.464, 6.154, 0.774], [2.889, 8.219, 1.341], [4.894, 0.041, 5.206], [7.701, 8.624, 1.478], [6.3, 7.524, 9.854], [6.371, 9.93, 7.428], [7.765, 10.039, 3.896], [3.98, 6.483, 10.261], [10.266, 9.199, 1.501], [3.674, 4.471, 4.695], [9.99, 4.294, 0.597], [6.966, 4.708, 3.977], [10.219, 6.882, 6.826], [1.107, 7.948, 4.507], [5.189, 6.008, 2.756], [0.985, 2.061, 0.816], [8.748, 0.781, 8.24], [5.188, 9.975, 0.205], [6.145, 1.433, 9.261], [10.433, 5.942, 3.085], [4.795, 7.465, 7.388], [2.256, 4.117, 9.648], [2.728, 8.946, 6.484], [10.131, 0.722, 3.196], [6.946, 6.118, 7.449], [2.398, 0.086, 9.859]], "Si": [[7.991, 3.924, 4.993], [10.139, 1.847, 4.373], [3.973, 2.805, 2.076], [7.916, 8.872, 5.027], [2.489, 8.643, 4.922], [9.582, 0.18, 7.022], [2.54, 7.164, 0.122], [3.626, 0.826, 4.579], [6.273, 4.828, 2.492], [3.06, 3.808, 8.299]], "Ta": [[4.391, 0.877, 9.745], [2.162, 9.522, 8.298], [8.734, 10.084, 2.191], [5.473, 6.112, 8.901], [8.827, 6.037, 7.838], [10.263, 6.474, 4.915]], "Ti": [[5.119, 9.067, 6.591], [1.234, 3.779, 0.629], [2.198, 3.627, 5.384]]}}, "run_times": ["a learned potential's quench at 7 K/ps in LAMMPS, 4 melts to a run, 4 runs (397 to 400 atoms): 3,962 to 4,023 s each on 4 vCPUs (AMD EPYC).", "a learned potential's quench of 6 small cells in LAMMPS (80 atoms): 267 s on 4 vCPUs (AMD EPYC).", "r²SCAN relaxation, 6 runs (80 atoms): 61 to 146 s each on 16 vCPUs (AMD EPYC).", "r²SCAN single point, 6 runs (80 atoms): 8 to 13 s each on 16 vCPUs (AMD EPYC).", "HSE06 single point, 6 runs (80 atoms): 22 to 55 s each on 16 vCPUs (AMD EPYC)."]}